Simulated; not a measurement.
{"title": "B dissolved in OsAl, between its sites and at its vacancies", "series": ["B in intermetallic compounds, at vacancies", "B in intermetallic compounds, between the sites", "Light impurities in OsAl, at Al vacancies", "Light impurities in OsAl, at Os vacancies", "Light impurities in OsAl, between the sites"], "method": "Plane-wave PAW DFT in VASP 6.6.1, in a neutral periodic cell of the ideal crystal, of fixed size, with no spin–orbit coupling. The supercells have no spin, though PBEsol tested the guest's main structures for a moment. The learned potentials PET-MAD-S 1.6 and PET-OMat-S 1.0 proposed structures and shaped the optimiser's steps, and give none of the values. r²SCAN relaxed them with quicker settings: a coarse 2×2×2 k-mesh, a smearing of 0.2 eV, a cutoff of 400 eV, and softer PAW datasets, some with fewer semicore shells. Those also gave the guest's force constants, by central differences with the host held still. Its final energies are single points at 500 eV, with the recommended or harder datasets, on a 5×5×5 mesh in the coarse mesh's density (Harris's energy), extrapolated from a smearing of 0.1 eV to none. For those each structure was given any symmetry that it had within 0.1 Å, and stretched to those datasets' lattice, which was relaxed at 800 eV. r²SCAN+rVV10, PBEsol and RPBE gave single points at those structures on the coarse mesh, stretched to each one's own lattice (for r²SCAN+rVV10 only to first order, by the pressure), and take r²SCAN's correction for the mesh and its force constants. Each relaxed its own gases and elements.", "search": "Each potential relaxed the guest from starts all over the crystal and within 2.8 Å of each vacancy, and shook the lowest forms. Forms with a neighbour of another element in the vacancy, and the guest at that neighbour's site, were also sought. r²SCAN screened the unlike low ones by single points, and relaxed the likeliest. A lower form can be missed, and the guest meets no other defect or guest. Twenty random cases were searched again, harder and from another seed but with the same potentials. They gave no lower interstitial, and one trap that was 0.04 eV lower. ", "definitions": "A solution energy is that of putting one guest atom in the crystal, in the lowest form found, and is positive where that costs energy. It's static unless it has the zero-point energies, of the guest and the gas alone. At a vacancy the guest may take the empty site or lie beside it, and the removed atom joins its own pure element (face-centred cubic Al; hexagonal close-packed Os), so those energies are lower in a crystal that is poor in that element, and the sites are not for one equilibrium. A binding energy is that gained when an interstitial guest meets a vacancy that is already there. A solubility is the guests per host atom in equilibrium with 1 bar of each named gas, for an ideal gas and guests that don't meet. Above about −2 it only says how far the guest's activity must fall for the solution to be dilute, and any compound that the guest forms with the host would cap it. Values at a temperature count the guest's own harmonic vibrations and its equivalent places, but not the host's vibrations, expansion, melting or changes of phase, which can be worth a decade or two. A relaxation volume is the defect's swelling of the crystal at a fixed shape: the rise in the cell's pressure times its volume, over the bulk modulus for an even scaling of the perfect crystal. A free crystal's can differ much where the crystal is anisotropic or its atoms shift under pressure, and a small one even in sign. The strain energy is roughly what the even swelling would release, and hasn't been taken off.", "known_errors": "We found no sound measurement for this sort of guest and host, so these values are unchecked. In tests, a still finer mesh moved solution and binding energies by up to 0.07 eV (6%) in eight cases, harder datasets at 600 eV by up to 0.04 eV (1%) in six, and a self-consistent density moved five solution energies by up to 0.03 eV (1%). Seventeen metals' vacancies were within 3% of a second program's. The fine mesh's own correction can be 0.6 eV (20 to 60%), so the other methods, which borrow it, aren't wholly independent. The cell's size wasn't tested. Relaxation volumes come from the coarse mesh, and were up to 12% off for five interstitials, and probably about 20% for copper's vacancy, though one doubtful test gave 50%.", "host": {"name": "OsAl", "structure": "CsCl type", "space_group": "Pm-3m (221)", "r²SCAN lattice constants, Å": [2.998, 2.998, 2.998], "r²SCAN bulk modulus, under a uniform stretch with no relaxation, GPa": 260, "supercell": "108 sites, about 13 Å or more from their images", "formation energy, eV per atom": {"r²SCAN": -0.48, "r²SCAN+rVV10": -0.46, "PBEsol": -0.37, "RPBE": -0.39}, "r²SCAN mean Bader charges, e": {"Os": -2.2, "Al": 2.2}}, "forms": {"as an interstitial": {"solution energy, eV": {"from α-rhombohedral B": {"static": {"r²SCAN": 1.02, "r²SCAN+rVV10": 1.04, "PBEsol": 1.06, "RPBE": 0.97}}, "from B₂H₆, leaving H₂": {"static": {"r²SCAN": 1.15, "r²SCAN+rVV10": 1.08, "PBEsol": 1.11, "RPBE": 1.1}, "with zero-point energies": {"r²SCAN": 0.84, "r²SCAN+rVV10": 0.77, "PBEsol": 0.82, "RPBE": 0.81}}}, "agreement": "r²SCAN, r²SCAN+rVV10, PBEsol and RPBE put the static solution energy from α-rhombohedral B from 0.97 to 1.06 eV, a spread of 9% of r²SCAN's value.", "log₁₀ of the solubility in this form": {"under B₂H₆ and H₂": {"100 °C": {"r²SCAN": -7.9, "r²SCAN+rVV10": -7.0, "PBEsol": -7.6, "RPBE": -7.5}, "400 °C": {"r²SCAN": -2.1, "r²SCAN+rVV10": -1.6, "PBEsol": -2.0, "RPBE": -1.9}, "800 °C": {"r²SCAN": 0.7, "r²SCAN+rVV10": 1.0, "PBEsol": 0.8, "RPBE": 0.8}}}, "r²SCAN's lowest form": {"form": "The guest lies 1.5 Å from the nearest site, which is one of Al.", "guest's nearest atoms' distances, Å": {"Al": [1.96, 1.96], "Os": [2.07, 2.07, 2.07, 2.07]}, "guest's Bader charge, e": -0.92, "guest's Bader volume, Å³": 8.5, "quanta of the guest's vibrations, meV": [80, 80, 114], "relaxation volume, Å³": 9.5, "strain energy of the fixed cell, eV": 0.05, "atoms around the guest (x y z from it, Å)": "Al 0.00 0.00 -1.96; Al 0.00 0.00 1.96; Os -1.46 -1.46 0.00; Os 1.46 1.46 0.00; Os -1.46 1.46 0.00; Os 1.46 -1.46 0.00; Al -2.99 0.00 1.52; Al 0.00 -2.99 1.52; Al 0.00 2.99 -1.52; Al 2.99 0.00 -1.52; Al 0.00 2.99 1.52; Al 2.99 0.00 1.52; Al -2.99 0.00 -1.52; Al 0.00 -2.99 -1.52"}}, "at the Al vacancy": {"lone vacancy's formation energy, eV": {"r²SCAN": 3.21, "r²SCAN+rVV10": 3.31, "PBEsol": 3.08, "RPBE": 2.86}, "solution energy, with the making of the vacancy, eV": {"from α-rhombohedral B": {"static": {"r²SCAN": 2.2, "r²SCAN+rVV10": 2.17, "PBEsol": 1.88, "RPBE": 1.97}}, "from B₂H₆, leaving H₂": {"static": {"r²SCAN": 2.33, "r²SCAN+rVV10": 2.21, "PBEsol": 1.93, "RPBE": 2.11}, "with zero-point energies": {"r²SCAN": 1.92, "r²SCAN+rVV10": 1.81, "PBEsol": 1.54, "RPBE": 1.72}}}, "binding energy, eV": {"static": {"r²SCAN": 2.03, "r²SCAN+rVV10": 2.17, "PBEsol": 2.26, "RPBE": 1.86}, "with zero-point energies": {"r²SCAN": 2.13, "r²SCAN+rVV10": 2.27, "PBEsol": 2.36, "RPBE": 1.95}}, "agreement": "r²SCAN, r²SCAN+rVV10, PBEsol and RPBE put the static binding energy from 1.86 to 2.26 eV, a spread of 20% of r²SCAN's value.", "log₁₀ of the vacancies per host atom that would trap half of the guests": {"100 °C": {"r²SCAN": -28.3, "r²SCAN+rVV10": -30.2, "PBEsol": -31.4, "RPBE": -25.9}, "400 °C": {"r²SCAN": -15.8, "r²SCAN+rVV10": -16.9, "PBEsol": -17.5, "RPBE": -14.5}, "800 °C": {"r²SCAN": -10.1, "r²SCAN+rVV10": -10.7, "PBEsol": -11.1, "RPBE": -9.2}}, "the lone vacancy, in r²SCAN": "Its lowest form found isn't the plain one. Site with no atom of its own within 0.7 Å: Os (2.6 Å from the emptied site). An atom of Os (0.3 Å from the emptied site) stands on a site of Al.", "in r²SCAN": {"form": "The guest is on a site of Al, 0.0 Å from its centre.", "guest's nearest atoms' distances, Å": {"Os": [2.44, 2.44, 2.44, 2.44, 2.44, 2.44, 2.44, 2.44], "Al": [3.08, 3.08, 3.08, 3.08, 3.08, 3.08]}, "guest's Bader charge, e": -0.04, "guest's Bader volume, Å³": 7.9, "quanta of the guest's vibrations, meV": [27, 27, 27], "relaxation volume, Å³": -6.4, "strain energy of the fixed cell, eV": 0.02, "atoms around the guest (x y z from it, Å)": "Os 1.41 -1.41 -1.41; Os -1.41 1.41 -1.41; Os 1.41 1.41 1.41; Os -1.41 -1.41 -1.41; Os 1.41 -1.41 1.41; Os -1.41 1.41 1.41; Os -1.41 -1.41 1.41; Os 1.41 1.41 -1.41; Al 0.00 -3.08 0.00; Al 0.00 0.00 3.08; Al -3.08 0.00 0.00; Al 0.00 0.00 -3.08; Al 3.08 0.00 0.00; Al 0.00 3.08 0.00"}}, "at the Os vacancy": {"lone vacancy's formation energy, eV": {"r²SCAN": 1.54, "r²SCAN+rVV10": 1.63, "PBEsol": 1.43, "RPBE": 1.3}, "solution energy, with the making of the vacancy, eV": {"from α-rhombohedral B": {"static": {"r²SCAN": 1.91, "r²SCAN+rVV10": 1.91, "PBEsol": 1.69, "RPBE": 1.76}}, "from B₂H₆, leaving H₂": {"static": {"r²SCAN": 2.03, "r²SCAN+rVV10": 1.94, "PBEsol": 1.75, "RPBE": 1.89}, "with zero-point energies": {"r²SCAN": 1.64, "r²SCAN+rVV10": 1.55, "PBEsol": 1.37, "RPBE": 1.52}}}, "binding energy, eV": {"static": {"r²SCAN": 0.65, "r²SCAN+rVV10": 0.77, "PBEsol": 0.8, "RPBE": 0.51}, "with zero-point energies": {"r²SCAN": 0.74, "r²SCAN+rVV10": 0.85, "PBEsol": 0.88, "RPBE": 0.6}}, "agreement": "r²SCAN, r²SCAN+rVV10, PBEsol and RPBE put the static binding energy from 0.51 to 0.80 eV, a spread of 45% of r²SCAN's value.", "log₁₀ of the vacancies per host atom that would trap half of the guests": {"100 °C": {"r²SCAN": -11.2, "r²SCAN+rVV10": -12.7, "PBEsol": -13.2, "RPBE": -9.3}, "400 °C": {"r²SCAN": -7.1, "r²SCAN+rVV10": -7.9, "PBEsol": -8.1, "RPBE": -6.0}, "800 °C": {"r²SCAN": -5.2, "r²SCAN+rVV10": -5.7, "PBEsol": -5.8, "RPBE": -4.5}}, "in r²SCAN": {"form": "The guest is on a site of Al, 0.34 Å from its centre. An atom of Al (2.7 Å from the guest) stands on a site of Os.", "guest's nearest atoms' distances, Å": {"Os": [2.19, 2.37, 2.37, 2.37, 2.56, 2.56, 2.56], "Al": [2.72]}, "guest's Bader charge, e": -0.08, "guest's Bader volume, Å³": 8.1, "quanta of the guest's vibrations, meV": [26, 26, 50], "relaxation volume, Å³": -3.6, "strain energy of the fixed cell, eV": 0.01, "atoms around the guest (x y z from it, Å)": "Os -1.26 1.26 1.26; Os 1.62 1.22 1.22; Os -1.22 1.22 -1.62; Os -1.22 -1.62 1.22; Os 1.62 -1.62 1.15; Os -1.15 -1.62 -1.62; Os 1.62 1.15 -1.62; Al 1.57 -1.57 -1.57; Al -2.85 -0.20 -0.20; Al 0.20 -0.20 2.85; Al 0.20 2.85 -0.20; Al 0.15 -3.32 -0.15; Al 3.32 -0.15 -0.15; Al 0.15 -0.15 -3.32"}}}, "run_times": ["a perfect crystal, relaxed in r²SCAN in VASP, 5 runs (1 to 12 atoms): 27 to 417 s each on 32 vCPUs (AMD EPYC, Intel Xeon).", "a perfect crystal, relaxed in PBEsol in VASP, 4 runs (1 to 12 atoms): 27 to 209 s each on 32 vCPUs (AMD EPYC, Intel Xeon).", "a perfect crystal, relaxed in RPBE in VASP, 4 runs (1 to 12 atoms): 27 to 324 s each on 32 vCPUs (AMD EPYC, Intel Xeon).", "a perfect crystal, relaxed in r²SCAN+rVV10 in VASP, 4 runs (1 to 12 atoms): 52 to 400 s each on 32 vCPUs (AMD EPYC, Intel Xeon).", "a reference gas, relaxed in r²SCAN in VASP, with its vibrations, 2 runs (2 to 8 atoms): 197 to 926 s each on 16 vCPUs (AMD EPYC).", "a reference gas, relaxed in PBEsol in VASP, with its vibrations, 2 runs (2 to 8 atoms): 195 to 347 s each on 16 vCPUs (AMD EPYC).", "a reference gas, relaxed in RPBE in VASP, with its vibrations, 2 runs (2 to 8 atoms): 90 to 338 s each on 16 vCPUs (AMD EPYC).", "a reference gas, relaxed in r²SCAN+rVV10 in VASP, with its vibrations, 2 runs (2 to 8 atoms): 550 to 2,376 s each on 16 vCPUs (AMD EPYC).", "single points in r²SCAN and r²SCAN+rVV10 in VASP, with Bader charges by critic2, and r²SCAN's levels on the fine mesh, 8 runs (107 to 109 atoms): 1,577 to 8,227 s each on 32 vCPUs (AMD EPYC, Intel Xeon).", "a PBEsol single point in VASP, on the coarse mesh, 8 runs (107 to 109 atoms): 367 to 695 s each on 16 vCPUs (AMD EPYC, Intel Xeon).", "a RPBE single point in VASP, on the coarse mesh, 8 runs (107 to 109 atoms): 427 to 903 s each on 16 vCPUs (AMD EPYC, Intel Xeon).", "a search for forms and paths with the learned potential PET-MAD-S 1.6, which only proposes structures (109 atoms): 577 s on 8 vCPUs (Intel Xeon).", "a search for forms and paths with the learned potential PET-OMat-S 1.0, which only proposes structures (109 atoms): 367 s on 8 vCPUs (AMD EPYC).", "the choice of the next runs, with any further paths from the learned potential PET-MAD-S 1.6, 6 runs: 2 to 3 s each on 4 vCPUs (AMD EPYC, Intel Xeon).", "a r²SCAN single point in VASP, to screen a proposed structure, 16 runs (107 to 109 atoms): 393 to 1,091 s each on 16 vCPUs (AMD EPYC, Intel Xeon).", "a r²SCAN relaxation in VASP, with the guest's force constants, 5 runs (108 to 109 atoms): 1,112 to 3,381 s each on 32 vCPUs (AMD EPYC, Intel Xeon).", "a r²SCAN search for a saddle in VASP, with the guest's force constants and a descent to its ends, 3 runs (109 atoms): 3,568 to 4,810 s each on 32 vCPUs (AMD EPYC, Intel Xeon).", "PBEsol single points in VASP, with and without spin, 4 runs (108 to 109 atoms): 1,179 to 1,622 s each on 16 vCPUs (AMD EPYC, Intel Xeon).", "a search for single sites' forms with the learned potential PET-MAD-S 1.6, which only proposes structures, 2 runs (107 atoms): 229 to 394 s each on 4 vCPUs (AMD EPYC).", "a search for single sites' forms with the learned potential PET-OMat-S 1.0, which only proposes structures, 2 runs (107 atoms): 161 to 229 s each on 4 vCPUs (AMD EPYC).", "a r²SCAN relaxation in VASP, 2 runs (107 atoms): 870 to 976 s each on 32 vCPUs (AMD EPYC).", "a search for the guest's forms at a vacancy with the learned potential PET-MAD-S 1.6, which only proposes structures, 4 runs (108 atoms): 246 to 553 s each on 8 vCPUs (AMD EPYC).", "a search for the guest's forms at a vacancy with the learned potential PET-OMat-S 1.0, which only proposes structures, 2 runs (108 atoms): 155 to 264 s each on 8 vCPUs (AMD EPYC)."]}